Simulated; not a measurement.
{"formula": "RaSe2F10", "space_group": "C2/c", "property": "orbital make-up of the electronic states", "method": {"name": "r²SCAN+rVV10, with Löwdin's projections of the states", "program": "our DFT code", "known_error": "In our tests on 61 crystals, our DFT code and VASP agreed within 0.05 eV on a centre and 1 point on a share nine times in ten, but another choice of orbitals often changes a share by 10 to 60% of itself, and typically moves a centre by 0.1 eV, or by 0.3 for an early metal's d and 0.7 for a metal's p."}, "notes": ["Our DFT code projects the states on free atoms' orbitals, made orthogonal by Löwdin's method, and our own script averages over energy, so counts and shares are approximate.", "A shell's centre is the mean energy of the middle 80% of its filled states, over all its element's atoms, and its marks are the means around their 10% and 90% points. Its count includes its share of the bonds, so a formally empty shell has one too.", "What a shell has below the lowest energy that is counted, as in the 2s bands of N, O and F, is left out, so its count can be short.", "Energies are from the valence-band top, and states are counted down to −12 eV. A shell may have gaps between its marks, so its centre is a mean and needn't be a level. Weight in a distant band can pull a mark far out, and the centre too.", "The shares of the highest filled and the lowest empty state are means over any states that are degenerate with them. Those within 0.3 eV can differ, since a flatter band nearby can outweigh that state.", "The rest of the states lies in shells that aren't named, such as most elements' outer s, or in no orbital, as between the atoms. Most metals' empty p shells aren't projected on, so their neighbours' counts and shares take in part of that weight.", "The empty d shell of Ra is projected on for the shares, and not for the counts.", "The d shell of Ra is wide enough to take in part of the neighbours' states, so its weight in the filled states can be too high.", "These states are calculated without spin–orbit coupling, which would split Se 4p.", "The remaining notes are on the crystal's structure and ground state.", "Nearly all the compounds of Ra from which the hull is built are copies of like elements' compounds, so a missing competing phase is likelier than usual.", "The gap of a halide in r²SCAN+rVV10 is typically 25 to 35% too narrow, by our tests."], "values": {"filled_shells": {"Se 4p": {"electrons_per_atom": 1.7, "centre_eV": -5.35, "lower_mark_eV": -6.2, "upper_mark_eV": -1.0}, "F 2p": {"electrons_per_atom": 5.5, "centre_eV": -2.79, "lower_mark_eV": -5.8, "upper_mark_eV": -1.3}}, "shares_within_0.3_eV_of_the_valence_band_top_percent": {"F 2p": 68, "Se 4p": 11, "Ra 6d": 1, "the rest": 19}, "shares_within_0.3_eV_of_the_conduction_band_bottom_percent": {"Se 4p": 54, "F 2p": 28, "Ra 6d": 2, "the rest": 16}, "shares_of_the_highest_filled_state_percent": {"F 2p": 68, "Se 4p": 12, "the rest": 20}, "shares_of_the_lowest_empty_state_percent": {"Se 4p": 53, "F 2p": 27, "Ra 6d": 3, "the rest": 17}}, "structure": {"cell": {"a": 16.484, "b": 4.784, "c": 10.347, "beta": 113.35}, "sites": [["Ra", "4e", 0, 0.0319, 0.25], ["Se", "8f", 0.1579, 0.4112, 0.5743], ["F", "8f", 0.0569, 0.2426, 0.5471], ["F", "8f", 0.0836, 0.4538, 0.8863], ["F", "8f", 0.1125, 0.3142, 0.1513], ["F", "8f", 0.173, 0.0898, 0.4832], ["F", "8f", 0.1959, 0.2294, 0.7392]], "relaxed_in": "r²SCAN+rVV10", "starting_structure": "a guess, made by putting other elements into another crystal's structure, with its cell estimated from like compounds, by learned potentials and a fit to DFT's volumes"}, "ground_state": {"method": "r²SCAN+rVV10", "program": "our DFT code", "energy_above_hull_meV_per_atom": 0, "magnetic_order": "none"}, "run_times": {"this_property": ["Our DFT code, r²SCAN+rVV10 single point with density of states, 2 runs (26 atoms, 108 k-points, 864-point k-mesh for the density of states): 2.0 to 3.3 min each on 16 vCPUs (Intel Xeon).", "Of these, the runs added for the analysis of the shells (methods run: r²SCAN+rVV10) used 33 vCPU-minutes.", "Of these, the runs added for the analysis of the band edges (methods run: r²SCAN+rVV10) used 53 vCPU-minutes.", "A calculation may also rest on runs that weren't added for it."]}}